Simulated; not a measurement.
{"series": "added HX (5.1 per nm², or 1 for each (1×1) cell of the unreconstructed face), on bare α-Al₂O₃(0001)", "what_changes": "the halogen X", "about": "These values are gathered from the members' own records, and the series may have further members that aren't given here. A pair of members is compared in the methods that have both. The methods disagree on it if two put it in opposite orders, each by more than any stated margin, and it's otherwise too close to tell if one is within that margin. Signs are counted likewise. A percentage is null where the mean size is within the margin. Agreement between methods doesn't show that they're right.", "quantities": [{"quantity": "the mean energy of HX(g) → HX(surface, split or whole), in eV", "methods_and_checks": ["r²SCAN+rVV10, on the lowest structures that a search on learned potentials and DFT's relaxations found. A mean or a change counts from the starting surface. RPBE, rev-vdW-DF2 and HSE06 are single points on the r²SCAN+rVV10 structures and lattice, and of those only rev-vdW-DF2 has dispersion. The cell keeps the untreated lattice, so a modified layer can be strained. Energies have no zero-point, thermal or spin–orbit terms, and none is a barrier. These values haven't been checked against measurements."], "members": [{"member": "F", "note": "Back bonds broken in the cell: 9. Added atoms that lie beneath a neighbour, other than H on N, O or a halogen: 0. Atoms other than H, N, O, S and halogens that lie over 1.2 Å from the starting places that they best match: 2 Al (up to 5.6 Å). Still whole: 0 of the 7 HF. New bonds among the surface's own atoms: 9 Al–O.", "r²SCAN+rVV10": -2.6, "RPBE": -2.09, "rev-vdW-DF2": -2.39, "HSE06": -2.34}, {"member": "Cl", "note": "The added atoms lie on the surface, and break none of its back bonds. Still whole: 0 of the 7 HCl.", "r²SCAN+rVV10": -2.09, "RPBE": -1.59, "rev-vdW-DF2": -1.93, "HSE06": -1.83}, {"member": "Br", "note": "The added atoms lie on the surface, and break none of its back bonds. Still whole: 0 of the 7 HBr.", "r²SCAN+rVV10": -2.11, "RPBE": -1.56, "rev-vdW-DF2": -1.94, "HSE06": -1.82}], "agreement": {"margin": 0.03, "all methods": {"on_each_member's_sign": {"agree": 3, "disagree": 0}, "on_each_pair's_order": {"agree": 2, "disagree": 0, "too_close_to_tell": 1}}, "RPBE against r²SCAN+rVV10": {"on_each_member's_sign": {"agree": 3, "disagree": 0}, "on_each_pair's_order": {"agree": 2, "disagree": 0, "too_close_to_tell": 1}, "mean_difference": 0.52, "mean_absolute_difference_as_percent_of_the_mean_size": 22.9, "mean_absolute_difference_in_changes_between_members_as_percent_of_their_mean_size": 9.8}, "rev-vdW-DF2 against r²SCAN+rVV10": {"on_each_member's_sign": {"agree": 3, "disagree": 0}, "on_each_pair's_order": {"agree": 2, "disagree": 0, "too_close_to_tell": 1}, "mean_difference": 0.18, "mean_absolute_difference_as_percent_of_the_mean_size": 7.9, "mean_absolute_difference_in_changes_between_members_as_percent_of_their_mean_size": 9.8}, "HSE06 against r²SCAN+rVV10": {"on_each_member's_sign": {"agree": 3, "disagree": 0}, "on_each_pair's_order": {"agree": 2, "disagree": 0, "too_close_to_tell": 1}, "mean_difference": 0.27, "mean_absolute_difference_as_percent_of_the_mean_size": 11.9, "mean_absolute_difference_in_changes_between_members_as_percent_of_their_mean_size": 5.9}}}, {"quantity": "the rise of the vacuum level over the slab's inside, in eV", "methods_and_checks": [{"for": ["F"], "about": "r²SCAN+rVV10, on the lowest structures that a search on learned potentials and DFT's relaxations found. A mean or a change counts from the starting surface. RPBE, rev-vdW-DF2 and HSE06 are single points on the r²SCAN+rVV10 structures and lattice, and of those only rev-vdW-DF2 has dispersion. The cell keeps the untreated lattice, so a modified layer can be strained. Energies have no zero-point, thermal or spin–orbit terms, and none is a barrier. These values haven't been checked against measurements. A rebuilt layer's shift of levels depends on the structure that its search ended in, which all the methods share. In 76 such layers a second search moved it by a mean 22% (0.24 eV) in r²SCAN+rVV10, and by up to 2 eV, with a change of sign. It moved 78 plain overlayers' shifts by a mean 4%, and seven of those by 0.05 to 0.5 eV."}, {"for": ["Cl", "Br"], "about": "r²SCAN+rVV10, on the lowest structures that a search on learned potentials and DFT's relaxations found. A mean or a change counts from the starting surface. RPBE, rev-vdW-DF2 and HSE06 are single points on the r²SCAN+rVV10 structures and lattice, and of those only rev-vdW-DF2 has dispersion. The cell keeps the untreated lattice, so a modified layer can be strained. Energies have no zero-point, thermal or spin–orbit terms, and none is a barrier. These values haven't been checked against measurements."}], "members": [{"member": "F", "r²SCAN+rVV10": 0.48, "RPBE": 0.5, "rev-vdW-DF2": 0.42, "HSE06": 0.55}, {"member": "Cl", "r²SCAN+rVV10": 2.55, "RPBE": 2.53, "rev-vdW-DF2": 2.37, "HSE06": 2.62}, {"member": "Br", "r²SCAN+rVV10": 2.33, "RPBE": 2.28, "rev-vdW-DF2": 2.12, "HSE06": 2.39}], "agreement": {"margin": 0.03, "all methods": {"on_each_member's_sign": {"agree": 3, "disagree": 0}, "on_each_pair's_order": {"agree": 3, "disagree": 0}}, "RPBE against r²SCAN+rVV10": {"on_each_member's_sign": {"agree": 3, "disagree": 0}, "on_each_pair's_order": {"agree": 3, "disagree": 0}, "mean_difference": -0.0167, "mean_absolute_difference_as_percent_of_the_mean_size": 1.7, "mean_absolute_difference_in_changes_between_members_as_percent_of_their_mean_size": 3.4}, "rev-vdW-DF2 against r²SCAN+rVV10": {"on_each_member's_sign": {"agree": 3, "disagree": 0}, "on_each_pair's_order": {"agree": 3, "disagree": 0}, "mean_difference": -0.15, "mean_absolute_difference_as_percent_of_the_mean_size": 8.4, "mean_absolute_difference_in_changes_between_members_as_percent_of_their_mean_size": 7.2}, "HSE06 against r²SCAN+rVV10": {"on_each_member's_sign": {"agree": 3, "disagree": 0}, "on_each_pair's_order": {"agree": 3, "disagree": 0}, "mean_difference": 0.0667, "mean_absolute_difference_as_percent_of_the_mean_size": 3.7, "mean_absolute_difference_in_changes_between_members_as_percent_of_their_mean_size": 0.5}}}, {"quantity": "the energy to take off AlX₃(g), in eV", "methods_and_checks": ["r²SCAN+rVV10. Each value is one local removal from the lowest structure that a search found, with ligands from within 5 Å. What stays behind was only relaxed, so a value is an upper bound, and can jump by several eV between members with the atom that was within reach and how well its hole heals. All the methods share those structures, so their agreement doesn't make such a jump a trend in etching. None has been checked against a measurement. RPBE, rev-vdW-DF2 and HSE06 are single points on the r²SCAN+rVV10 structures and lattice, and of those only rev-vdW-DF2 has dispersion. The cell keeps the untreated lattice, so a modified layer can be strained. Energies have no zero-point, thermal or spin–orbit terms, and none is a barrier."], "members": [{"member": "F", "note": "Bonds cut: 4 Al–O and 3 Al–F. It had 2 of its 3 ligands, and took 1 from other atoms.", "r²SCAN+rVV10": 4.68, "RPBE": 3.19, "rev-vdW-DF2": 4.19, "HSE06": 3.96}, {"member": "Cl", "note": "Bonds cut: 3 Al–O and 2 Al–Cl. It had 1 of its 3 ligands, and took 2 from other atoms.", "r²SCAN+rVV10": 6.21, "RPBE": 4.47, "rev-vdW-DF2": 5.81, "HSE06": 5.22}, {"member": "Br", "note": "Bonds cut: 3 Al–O and 2 Al–Br. It had 1 of its 3 ligands, and took 2 from other atoms.", "r²SCAN+rVV10": 6.59, "RPBE": 4.77, "rev-vdW-DF2": 6.21, "HSE06": 5.47}], "agreement": {"margin": 0.03, "all methods": {"on_each_member's_sign": {"agree": 3, "disagree": 0}, "on_each_pair's_order": {"agree": 3, "disagree": 0}}, "RPBE against r²SCAN+rVV10": {"on_each_member's_sign": {"agree": 3, "disagree": 0}, "on_each_pair's_order": {"agree": 3, "disagree": 0}, "mean_difference": -1.68, "mean_absolute_difference_as_percent_of_the_mean_size": 28.9, "mean_absolute_difference_in_changes_between_members_as_percent_of_their_mean_size": 17.3}, "rev-vdW-DF2 against r²SCAN+rVV10": {"on_each_member's_sign": {"agree": 3, "disagree": 0}, "on_each_pair's_order": {"agree": 3, "disagree": 0}, "mean_difference": -0.423, "mean_absolute_difference_as_percent_of_the_mean_size": 7.3, "mean_absolute_difference_in_changes_between_members_as_percent_of_their_mean_size": 5.8}, "HSE06 against r²SCAN+rVV10": {"on_each_member's_sign": {"agree": 3, "disagree": 0}, "on_each_pair's_order": {"agree": 3, "disagree": 0}, "mean_difference": -0.943, "mean_absolute_difference_as_percent_of_the_mean_size": 16.2, "mean_absolute_difference_in_changes_between_members_as_percent_of_their_mean_size": 20.9}}}, {"quantity": "the energy to take off H₂O(g), in eV", "methods_and_checks": ["r²SCAN+rVV10. Each value is one local removal from the lowest structure that a search found, with ligands from within 5 Å. What stays behind was only relaxed, so a value is an upper bound, and can jump by several eV between members with the atom that was within reach and how well its hole heals. All the methods share those structures, so their agreement doesn't make such a jump a trend in etching. None has been checked against a measurement. RPBE, rev-vdW-DF2 and HSE06 are single points on the r²SCAN+rVV10 structures and lattice, and of those only rev-vdW-DF2 has dispersion. The cell keeps the untreated lattice, so a modified layer can be strained. Energies have no zero-point, thermal or spin–orbit terms, and none is a barrier."], "members": [{"member": "F", "note": "Bonds cut: 2 Al–O and 1 O–H. It had 1 of its 2 ligands, and took 1 from other atoms.", "r²SCAN+rVV10": 2.41, "RPBE": 1.76, "rev-vdW-DF2": 2.22, "HSE06": 2.12}, {"member": "Cl", "note": "Bonds cut: 3 Al–O and 2 O–H. It had none of its 2 ligands, and took 2 from other atoms.", "r²SCAN+rVV10": 2.7, "RPBE": 1.46, "rev-vdW-DF2": 2.36, "HSE06": 2.21}, {"member": "Br", "note": "Bonds cut: 3 Al–O and 2 O–H. It had none of its 2 ligands, and took 2 from other atoms.", "r²SCAN+rVV10": 2.73, "RPBE": 1.47, "rev-vdW-DF2": 2.38, "HSE06": 2.22}], "agreement": {"margin": 0.03, "all methods": {"on_each_member's_sign": {"agree": 3, "disagree": 0}, "on_each_pair's_order": {"agree": 0, "disagree": 2, "too_close_to_tell": 1}}, "RPBE against r²SCAN+rVV10": {"on_each_member's_sign": {"agree": 3, "disagree": 0}, "on_each_pair's_order": {"agree": 0, "disagree": 2, "too_close_to_tell": 1}, "mean_difference": -1.05, "mean_absolute_difference_as_percent_of_the_mean_size": 40.2, "mean_absolute_difference_in_changes_between_members_as_percent_of_their_mean_size": 190.6}, "rev-vdW-DF2 against r²SCAN+rVV10": {"on_each_member's_sign": {"agree": 3, "disagree": 0}, "on_each_pair's_order": {"agree": 2, "disagree": 0, "too_close_to_tell": 1}, "mean_difference": -0.293, "mean_absolute_difference_as_percent_of_the_mean_size": 11.2, "mean_absolute_difference_in_changes_between_members_as_percent_of_their_mean_size": 50.0}, "HSE06 against r²SCAN+rVV10": {"on_each_member's_sign": {"agree": 3, "disagree": 0}, "on_each_pair's_order": {"agree": 2, "disagree": 0, "too_close_to_tell": 1}, "mean_difference": -0.43, "mean_absolute_difference_as_percent_of_the_mean_size": 16.5, "mean_absolute_difference_in_changes_between_members_as_percent_of_their_mean_size": 68.7}}}]}